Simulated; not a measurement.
{"property": "nucleation of a metal on a surface: a small cluster, flat against heaped", "metal": "Fe", "atoms": 2, "substrate": "monolayer MoTe₂", "series": ["Fe clusters on monolayer MoTe₂, by the number of atoms", "Clusters of 2 atoms on monolayer MoTe₂, by the metal", "Clusters of 2 Fe atoms, by the substrate"], "slab": "It's one free-standing layer. Its cell has 48 atoms.", "method": "Plane-wave PAW DFT in our DFT code, with a dipole correction, a 2×2 k-mesh and 0.03 eV of Gaussian smearing, from which the energies are extrapolated to none. r²SCAN+rVV10 (cutoff 510 eV) chose the structures. PBEsol (420 eV) and rev-vdW-DF2 (420 eV) relaxed those again wherever they give a value, with no wider search. Each of these has its own lattice constant. HSE06+D3(BJ) (420 eV) gives single points on r²SCAN+rVV10's structures. In our DFT code each final energy had a search for lower electronic states with collinear spins, which doesn't try every magnetic order. There is no spin–orbit, zero-point or thermal term, and no vibrations were calculated. The free atom is in each method's lowest state, which needn't be the real atom's.", "search": "The learned potentials PET-MAD-S v1.6.0 and PET-OMat-S v1.0.0 (with D3) and a third one relaxed 406 random, grown and altered starts, some of them as deep as the lone adatom, and any that split or came within 4.3 Å of its periodic image was dropped. r²SCAN+rVV10 at 450 eV on a 1×1 k-mesh shifted off Γ began to relax 15 of their low structures, and went on with 9, of which 5 had the full settings. A potential also chose some of the relaxations' steps, but every structure here ends on DFT's own forces (at most 0.06 eV/Å, or 0.08 in the other relaxed methods).", "definitions": "A cluster is heaped if an atom sits on top of others, or stands over 1.2 Å above one and clearly further from the slab, so an upright one counts. Any other is called flat, and can be tilted, puckered or even three-dimensional. Either may be a saddle. One under which a bond of the slab has parted counts apart, as reacted. Reactions, alloying and defects weren't searched for. But for their difference, the energies are of the lower of flat and heaped, and a positive binding is a gain.", "known_errors": "This method missed our own marks against measurements. In r²SCAN+rVV10, dimers' binding on metals had a median error of 47% (0.09 eV; always guessing the measured median gives 34%), too strong in 6 of 14, with the right sign in 10 of 11 changes over 0.1 eV. Lone atoms' binding, nearly all on metals, had a median error of 26% (0.53 eV; always guessing the measured median gives 15%), too strong in 21 of 26, with the right sign in 48 of 62 changes over 0.1 eV. Whether the flat cluster of six is the lower gave the observed wetting in 50 of 59 pairs, and wrongly said 'wets' in 9 and 'does not wet' in 0, while guessing that metals alone are wetted gets 50. No nitride, silica or passivated face was among these. A search of twice the effort from another seed, on 25 random pairs of this sort, ended over 0.1 eV lower for 8 of 129 structures and as much higher for 1 (by at most 1.2 eV, or 11% of that one's binding against free atoms). It found 6 forms that the first hadn't, and missed 3. With a denser mesh (and a metal one layer thicker) or a wider sheet, the binding per atom of 12 clusters of four against free atoms moved by at most 0.09 eV (2%). Heaped less flat moved by at most 0.11 eV (10% of its mean size), but for one case whose new search missed the lowest heap, by 2.0 eV.", "doubts": ["Some of these results are doubtful; see the notes after them."], "note": "Its heaped form reaches 2.5 Å deeper than the flat one, into the surface or a hollow of it, and so isn't a mound on top.", "energies_eV": {"heaped less flat, for the whole cluster (positive if flat is lower)": {"r²SCAN+rVV10": -1.14, "PBEsol": -1.24, "rev-vdW-DF2": -1.17, "HSE06+D3(BJ)": -0.97}, "binding per atom, against lone adatoms": {"r²SCAN+rVV10": -1.04, "PBEsol": -1.07, "rev-vdW-DF2": -1.01, "HSE06+D3(BJ)": -0.92}, "binding of the last atom, against a lone adatom": {"r²SCAN+rVV10": -2.09, "PBEsol": -2.14, "rev-vdW-DF2": -2.03, "HSE06+D3(BJ)": -1.84}, "energy per atom over the bulk metal": {"r²SCAN+rVV10": 2.47, "PBEsol": 2.42, "rev-vdW-DF2": 2.33}, "binding per atom, against free atoms": {"r²SCAN+rVV10": 2.42, "PBEsol": 3.24, "rev-vdW-DF2": 2.7, "HSE06+D3(BJ)": 1.72}}, "agreement_on_the_sign": {"heaped less flat, for the whole cluster (positive if flat is lower)": "all 4 methods agree", "binding per atom, against lone adatoms": "all 4 methods agree"}, "reacted_over_the_lowest_intact_in_r²SCAN+rVV10_eV": -3.11, "structures_in_r²SCAN+rVV10": {"surface_cell_ang": [[14.16, 0.0], [7.08, 12.26]], "flat": {"shape": "a line", "raised_atoms": 0, "distances_between_neighbours_ang": [2.21], "each_atom's_nearest_in_the_slab_ang": ["Te 2.48, Te 2.49, Te 2.49", "Te 2.76, Te 2.82, Te 2.93"], "heights_over_the_clean_slab's_highest_atom_but_H_ang": [1.22, 1.93], "largest_move_of_a_slab_atom_but_H_ang": 0.22, "bader_charge_e": 0.45, "atoms'_Hirshfeld_moments_muB": [2.6, 3.4], "moment_of_the_cell_muB": 6.0, "highest_filled_and_lowest_empty_level_on_the_mesh_from_the_vacuum_eV": [-4.27, -3.76], "binding_within_the_cluster_lifted_off_and_frozen_eV": 1.79, "binding_of_that_frozen_cluster_to_the_slab_eV": 1.9, "distance_to_its_periodic_image_ang": 12.3, "atoms_from_its_middle_ang": ["Fe 0.94 0.47 -0.35", "Fe -0.94 -0.47 0.35"], "nearest_slab_atoms_ang": ["Te 0.99 -1.74 -1.46", "Te 2.84 1.58 -1.52", "Te -0.94 1.65 -1.49", "Te -2.60 -1.58 -1.55", "Mo 0.94 0.48 -3.20"]}, "heaped": {"shape": "a line", "raised_atoms": 1, "distances_between_neighbours_ang": [2.47], "each_atom's_nearest_in_the_slab_ang": ["Mo 2.38, Mo 2.39, Mo 2.39, Te 2.64, Te 2.64, Te 2.64", "Te 2.51, Te 2.51, Te 2.51"], "heights_over_the_clean_slab's_highest_atom_but_H_ang": [-1.29, 1.18], "largest_move_of_a_slab_atom_but_H_ang": 0.32, "bader_charge_e": 0.48, "atoms'_Hirshfeld_moments_muB": [2.1, 3.3], "moment_of_the_cell_muB": 6.0, "highest_filled_and_lowest_empty_level_on_the_mesh_from_the_vacuum_eV": [-4.11, -3.94], "binding_within_the_cluster_lifted_off_and_frozen_eV": 1.69, "binding_of_that_frozen_cluster_to_the_slab_eV": 3.14, "distance_to_its_periodic_image_ang": 14.2, "atoms_from_its_middle_ang": ["Fe 0.00 0.00 -1.24", "Fe 0.00 0.00 1.24"], "nearest_slab_atoms_ang": ["Mo 2.03 1.17 -1.66", "Mo -2.03 1.17 -1.66", "Mo 0.00 -2.35 -1.66", "Te 0.00 2.25 0.14", "Te 1.95 -1.13 0.14", "Te -1.95 -1.13 0.14", "Te -1.75 -1.01 -3.36", "Te 0.00 2.02 -3.36", "Te 1.75 -1.01 -3.36"]}, "reacted": {"shape": "a line", "distances_between_neighbours_ang": [2.66], "each_atom's_nearest_in_the_slab_ang": ["Mo 2.58, Mo 2.59, Te 2.66, Te 2.66, Te 2.67, Te 2.67", "Mo 2.58, Mo 2.59, Te 2.66, Te 2.66, Te 2.67, Te 2.67"], "heights_over_the_clean_slab's_highest_atom_but_H_ang": [-1.79, -1.79], "slab_bonds_parted": {"Mo–Te": 2}, "largest_move_of_a_slab_atom_but_H_ang": 1.66, "bader_charge_e": 0.72, "atoms'_Hirshfeld_moments_muB": [2.7, 2.7], "moment_of_the_cell_muB": 6.0, "highest_filled_and_lowest_empty_level_on_the_mesh_from_the_vacuum_eV": [-4.42, -4.3], "distance_to_its_periodic_image_ang": 11.5, "atoms_from_its_middle_ang": ["Fe -0.67 1.15 0.00", "Fe 0.67 -1.15 0.00"], "nearest_slab_atoms_ang": ["Mo 3.09 -0.27 0.00", "Mo 1.31 2.81 0.00", "Mo -2.66 2.80 0.00", "Mo 1.10 -3.71 0.00", "Te -2.55 0.74 -1.83", "Te -0.64 -2.58 1.83", "Te -0.64 -2.58 -1.83", "Te -2.55 0.74 1.83", "Te 1.25 0.72 -1.81", "Te 1.25 0.72 1.81", "Mo -2.12 -1.23 0.00", "Te 2.85 -2.42 1.73", "Te 2.85 -2.42 -1.73", "Te -0.67 3.68 1.73", "Te -0.67 3.68 -1.73"]}}, "states_in_HSE06+D3(BJ)": {"flat": {"moment_of_the_cell_muB": 6.0, "highest_filled_and_lowest_empty_level_on_the_mesh_from_the_vacuum_eV": [-4.19, -3.51]}, "heaped": {"moment_of_the_cell_muB": 6.0, "highest_filled_and_lowest_empty_level_on_the_mesh_from_the_vacuum_eV": [-4.07, -3.6]}, "clean slab": {"band_edges_from_the_vacuum_on_a_3x3_mesh_through_Gamma_eV": [-5.21, -3.7]}, "D3's_part_of_heaped_less_flat_which_can_jump_with_coordination_eV": -0.06}, "lone_adatom": {"binding_against_the_free_atom_eV": {"r²SCAN+rVV10": 3.46, "PBEsol": 4.31, "rev-vdW-DF2": 3.71, "HSE06+D3(BJ)": 2.64}, "in_r²SCAN+rVV10": {"each_atom's_nearest_in_the_slab_ang": ["Mo 2.38, Mo 2.38, Mo 2.38, Te 2.69, Te 2.69, Te 2.69"], "heights_over_the_clean_slab's_highest_atom_but_H_ang": [-1.79], "largest_move_of_a_slab_atom_but_H_ang": 0.34, "bader_charge_e": 0.18, "atoms'_Hirshfeld_moments_muB": [2.0], "moment_of_the_cell_muB": 2.0, "highest_filled_and_lowest_empty_level_on_the_mesh_from_the_vacuum_eV": [-4.36, -3.99]}}, "free_atom's_unpaired_electrons": {"r²SCAN+rVV10": 4.0, "PBEsol": 4.0, "rev-vdW-DF2": 4.0, "HSE06+D3(BJ)": 4.0, "r²SCAN+rVV10 in VASP": 4.0}, "bulk_metal_cohesive_energy_eV": {"r²SCAN+rVV10": 4.88, "PBEsol": 5.66, "rev-vdW-DF2": 5.03}, "clean_slab_in_r²SCAN+rVV10": {"band_edges_from_the_vacuum_on_a_3x3_mesh_through_Gamma_eV": [-5.07, -3.9]}, "notes_on_the_results": {"doubts": ["The lone adatom lies 1.8 Å below the slab's highest atom but H, and so in the surface or a hollow of it.", "An atom of the heaped cluster lies 1.3 Å below the slab's highest atom but H, and so in the surface or a hollow of it.", "In r²SCAN+rVV10 the lone adatom has sunk into the surface, while 1 of the 2 atoms of the cluster that the energies use lies over 1.5 Å higher. So its bindings against lone adatoms include the cost of bringing those up, and don't say how atoms bind when they meet on top of the surface.", "With 2 Fe a reacted structure lies lower in r²SCAN+rVV10, so the intact ones that the energies use are only metastable.", "The program questioned the state or energy of the flat cluster in HSE06+D3(BJ) (unconfirmed_state)."]}, "run_times": ["relaxations with a learned potential, and not DFT, 6 runs (49 to 50 atoms): 1 to 8 s each on one shared H100.", "search for a cluster's structures on the learned potential PET-MAD-S v1.6.0, 2 runs (49 to 50 atoms): 106 to 144 s each on 8 vCPUs (AMD EPYC, Intel Xeon).", "search for a cluster's structures on the learned potential PET-OMat-S v1.0.0, 2 runs (49 to 50 atoms): 46 to 194 s each on 8 vCPUs (AMD EPYC, Intel Xeon).", "r²SCAN+rVV10 points of a first look at a cluster, in our DFT code, 6 runs (49 to 50 atoms): 14 to 15 s each on one H100.", "r²SCAN+rVV10 points of a first look at a cluster (first steps chosen on PET-MAD-S v1.6.0, corrected to them), in our DFT code, 6 runs (49 to 50 atoms): 18 to 21 s each on one H100.", "r²SCAN+rVV10 points of a first look at a cluster (first steps chosen on PET-OMat-S v1.0.0, corrected to them), in our DFT code, 8 runs (49 to 50 atoms): 18 to 22 s each on one H100.", "r²SCAN+rVV10 points that relax a cluster (first steps chosen on PET-OMat-S v1.0.0, corrected to them), in our DFT code, 4 runs (50 atoms): 15 to 33 s each on one H100.", "r²SCAN+rVV10 points that relax a cluster, in our DFT code, 2 runs (50 atoms): 13 to 19 s each on one H100.", "r²SCAN+rVV10 points that relax a cluster (first steps chosen on PET-MAD-S v1.6.0, corrected to them), in our DFT code, 3 runs (49 to 50 atoms): 16 to 29 s each on one H100.", "r²SCAN+rVV10 points that relax a cluster, with the search for lower states (first steps chosen on PET-OMat-S v1.0.0, corrected to them), in our DFT code, 5 runs (50 atoms): 31 to 61 s each on one H100.", "search for a cluster's structures at the lone adatom's depth, on the learned potential PET-MAD-S v1.6.0, 2 runs (50 atoms): 48 to 66 s each on 16 vCPUs (AMD EPYC, Intel Xeon).", "search for a cluster's structures at the lone adatom's depth, on the learned potential PET-OMat-S v1.0.0, 2 runs (50 atoms): 39 to 71 s each on 16 vCPUs (Intel Xeon).", "PBEsol points that relax a cluster, with the search for lower states (first steps chosen on PET-OMat-S v1.0.0, corrected to them), in our DFT code, 2 runs (50 atoms): 26 to 38 s each on one H100.", "rev-vdW-DF2 points that relax a cluster, with the search for lower states (first steps chosen on PET-OMat-S v1.0.0, corrected to them), in our DFT code, 2 runs (50 atoms): 37 s each on one H100.", "HSE06+D3(BJ) single point of a cluster on its slab, with the search for lower states, in our DFT code, 3 runs (49 to 50 atoms): 53 to 326 s each on one H100.", "r²SCAN+rVV10 single points of a cluster lifted off its slab, with the search for lower states, in our DFT code, 2 runs (2 atoms): 15 to 22 s each on one H100.", "r²SCAN+rVV10 scan of a sheet's lattice constant in our DFT code (3 atoms): 17 s on 8 vCPUs (AMD EPYC).", "r²SCAN+rVV10 relaxation of a clean slab in our DFT code (48 atoms): 267 s on 16 vCPUs (AMD EPYC).", "test of whether clusters break a slab's bonds, on the learned potential PET-MAD-S v1.6.0 (52 atoms): 85 s on 4 vCPUs (Intel Xeon).", "test of whether clusters break a slab's bonds, on the learned potential PET-OMat-S v1.0.0 (52 atoms): 46 s on 4 vCPUs (Intel Xeon).", "r²SCAN+rVV10 points that relax a cluster, with the search for lower states (first steps chosen on PET-MAD-S v1.6.0, corrected to them), in our DFT code (49 atoms): 29 s on one H100.", "PBEsol scan of a sheet's lattice constant in our DFT code (3 atoms): 17 s on 8 vCPUs (AMD EPYC).", "PBEsol relaxation of a clean slab in our DFT code, 2 runs (48 atoms): 13 to 83 s each on 16 vCPUs (AMD EPYC).", "PBEsol points that relax a cluster, with the search for lower states (first steps chosen on PET-MAD-S v1.6.0, corrected to them), in our DFT code (49 atoms): 23 s on one H100.", "rev-vdW-DF2 scan of a sheet's lattice constant in our DFT code (3 atoms): 22 s on 8 vCPUs (AMD EPYC).", "rev-vdW-DF2 relaxation of a clean slab in our DFT code, 2 runs (48 atoms): 18 to 296 s each on 16 vCPUs (AMD EPYC, Intel Xeon).", "rev-vdW-DF2 points that relax a cluster, with the search for lower states (first steps chosen on PET-MAD-S v1.6.0, corrected to them), in our DFT code (49 atoms): 23 s on one H100.", "r²SCAN+rVV10 single point of a clean slab, with the search for lower states, in our DFT code (48 atoms): 254 s on 16 vCPUs (AMD EPYC).", "r²SCAN+rVV10 states of a free atom in our DFT code (1 atoms): 74 s on 8 vCPUs (AMD EPYC).", "r²SCAN+rVV10 relaxation of a bulk metal in our DFT code (1 atoms): 10 s on 8 vCPUs (AMD EPYC).", "r²SCAN+rVV10 single point of a clean slab, for its band edges, in our DFT code (48 atoms): 7 s on one H200.", "PBEsol single point of a clean slab, with the search for lower states, in our DFT code (48 atoms): 52 s on 16 vCPUs (AMD EPYC).", "PBEsol states of a free atom in our DFT code (1 atoms): 20 s on 8 vCPUs (AMD EPYC).", "PBEsol relaxation of a bulk metal in our DFT code (1 atoms): 8 s on 8 vCPUs (AMD EPYC).", "rev-vdW-DF2 single point of a clean slab, with the search for lower states, in our DFT code (48 atoms): 66 s on 16 vCPUs (AMD EPYC).", "rev-vdW-DF2 states of a free atom in our DFT code (1 atoms): 234 s on 8 vCPUs (AMD EPYC).", "rev-vdW-DF2 relaxation of a bulk metal in our DFT code (1 atoms): 9 s on 8 vCPUs (AMD EPYC).", "HSE06+D3(BJ) single point of a clean slab, with the search for lower states, in our DFT code (48 atoms): 43 s on one H200.", "HSE06+D3(BJ) states of a free atom in our DFT code (1 atoms): 105 s on 8 vCPUs (AMD EPYC 9755).", "HSE06+D3(BJ) single point of a clean slab, for its band edges, in our DFT code (48 atoms): 14 s on one H200."]}